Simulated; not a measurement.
{"property": "how strain changes a point defect's energies", "host": "monoclinic HfO2", "formula": "HfO2", "defect": "C on a site of O paired with an interstitial Cu", "symbol": "C_O–Cu_i", "method": "Plane-wave PAW DFT, in a supercell of 144 sites with one k-point away from Γ, Gaussian smearing of 0.01 eV and no symmetry, at 0 K and without vibrations, dispersion or spin–orbit coupling. Each charge starts from its own lowest site, structure and spin, which a search of many sites, rebonded shapes and random moves had found in r²SCAN and HSE06, without strain and with an older build. HSE06 relaxed the atoms to 0.005 eV/Å without strain, and to 0.01 at each strain of the series. DD-r²SCAN and r²SCAN each moved the atoms again, without strain. Each method has its own lattice and elastic constants, and its cutoff's middle is 510 eV in HSE06, 570 eV in DD-r²SCAN and 570 eV in r²SCAN. DD-r²SCAN is a dielectric-dependent global hybrid on r²SCAN, whose 22.0% of exact exchange is the inverse of r²SCAN's optical permittivity. Each relaxed cell was searched for lower electronic states, with an open shell's net spin held. A strained one starts from the unstrained structure and magnetic order, so another form may come lower under strain. Dipoles come from the stress less the perfect supercell's, averaged over the defect's own symmetry. Charged formation energies have Kumagai and Oba's correction, with r²SCAN's static permittivity and its slope in the strain. Their dipoles take the band edge's own slope, in place of the program's estimated offset.", "known_error": "Against measurements, and as a share of their mean size, HSE06 missed the volumes of 12 dopants in Si, Ge, GaAs and diamond by 20% on average, the pressure shifts of 16 levels in Si, Ge, GaAs and InP by 19%, and the traceless dipoles of 6 defects in Si and diamond by 26%, with every clear sign right. Most of those levels' shifts are largely the band's own. No other host was checked, and so no oxide or nitride.", "definitions": "Strain and stress are positive in tension. The conventional cell's a lies along x and its b in the plane of x and y, and tensors are listed as xx, yy, zz, yz, xz and xy. The elastic dipole is minus the formation energy's slope in the strain, with the atoms' chemical potentials fixed. The relaxation volume is that energy's slope in the pressure, where 1 Å³ is 6.24 meV/GPa. It's the crystal's change of volume at a fixed number of sites. An atom's listed neighbours are only its nearest, and may leave out bonds that are over about a tenth longer. A charged defect's values depend on where its electrons go, and have the Fermi level tied to the valence band's top unless they name the conduction band. Where a strain splits either edge, dipoles and slopes take its mean, while the series takes the highest valence state and the lowest conduction one. Under biaxial strain the crystal is a film on the named plane with a free face, and under uniaxial stress a bar along the named direction with free sides, both by linear elasticity. The values hold only for the printed form and its copies under the host's symmetry. Any form on an unlike site or along an unlike bond wasn't strained, though it can lie close in energy and have slopes of the other sign.", "notes": ["By the search it can also take the charge -3, +4, +5 and +7, at which it wasn't strained.", "All the methods share a supercell and k-point that needn't have the host's symmetry. Where an unpaired electron has nearly equal orbitals to choose from, that can pick one or turn the dipole."], "host_crystal": {"space_group": "P2_1/c", "a_b_c_Å": {"HSE06": [5.127, 5.174, 5.302], "DD-r²SCAN": [5.102, 5.164, 5.274], "r²SCAN": [5.113, 5.182, 5.295]}, "β_in_HSE06_degrees": 99.6, "volume_per_atom_Å3": {"HSE06": 11.56, "DD-r²SCAN": 11.42, "r²SCAN": 11.53}, "bulk_modulus_GPa": {"HSE06": 209, "DD-r²SCAN": 202, "r²SCAN": 195}, "elastic_constants_in_HSE06_GPa": {"C11": 358, "C12": 180, "C13": 107, "C15": 45, "C22": 421, "C23": 174, "C25": -9, "C33": 305, "C35": 2, "C44": 97, "C46": -11, "C55": 101, "C66": 141}, "band_gap_eV": {"HSE06": 5.72, "DD-r²SCAN": 6.59, "r²SCAN": 4.59}, "gap_under_pressure_meV_per_GPa": {"HSE06": 0.4, "DD-r²SCAN": 7.8, "r²SCAN": 5.4}, "dipole_to_add_per_unit_charge_for_the_conduction_band_in_HSE06_eV": [0.9, 1.7, -2.1, 0.0, -2.7, 0.0]}, "states": [{"charge": 0, "net_spin_μB": 1, "structure_in_HSE06": {"point_group_within_0.04_Å": "1", "in_words": "One Cu lies between the sites, with 1 C at 1.88 Å, 2 O at 1.91 to 1.98 Å and 2 Hf at 2.60 to 2.64 Å. One C has 1 Cu at 1.88 Å and 4 Hf at 2.20 to 2.32 Å, and lies on a site of O, which in the perfect crystal has 4 neighbours at a mean 2.20 Å. The largest moments, in μB, are 0.47 on C, 0.14 on Cu and 0.11 on Hf.", "nearest_atoms_Å": ["C -0.72 -0.42 0.38", "Cu 0.74 0.44 -0.40", "O 1.53 1.73 -1.58", "O 2.08 -0.99 -0.65", "Hf -0.27 1.11 1.89", "Hf -2.39 -1.52 1.34", "Hf 0.20 -2.10 -0.89", "Hf -1.97 0.61 -1.29"]}, "Bader_charges_and_volumes_in_HSE06": "Cu +0.52 e and 10.0 Å³; C -1.55 e and 12.5 Å³; the perfect host's Hf +2.77 e and 9.8 Å³; the perfect host's O -1.39 e and 12.5 Å³", "elastic_dipole_eV": {"HSE06": [12.1, 16.2, 13.8, 3.4, -3.1, -2.6], "DD-r²SCAN": [12.8, 17.0, 14.4, 3.5, -3.4, -2.6], "r²SCAN": [12.4, 16.3, 13.7, 3.4, -2.9, -2.6]}, "relaxation_volume_Å3": {"HSE06": 10.7, "DD-r²SCAN": 11.7, "r²SCAN": 11.5}, "slopes_of_the_formation_energy": {"meV_per_%_of_biaxial_strain": {"(0 0 1)": {"HSE06": -167, "DD-r²SCAN": -171, "r²SCAN": -166}}, "meV_per_%_of_strain_under_uniaxial_stress": {"[1 0 0]": {"HSE06": -56, "DD-r²SCAN": -67, "r²SCAN": -63}}}}, {"charge": -1, "net_spin_μB": 0, "structure_in_HSE06": {"point_group_within_0.1_Å": "1", "in_words": "One Cu lies between the sites, with 2 O at 1.91 to 2.00 Å, 1 C at 1.93 Å and 3 Hf at 2.58 to 2.70 Å. One C has 1 Cu at 1.93 Å and 4 Hf at 2.13 to 2.23 Å, and lies on a site of O, which in the perfect crystal has 4 neighbours at a mean 2.20 Å.", "nearest_atoms_Å": ["C -0.75 -0.44 0.38", "Cu 0.77 0.46 -0.41", "O 1.58 1.74 -1.56", "O 2.11 -1.01 -0.60", "Hf -2.32 -1.51 1.33", "Hf -0.24 1.01 1.90", "Hf -1.91 0.57 -1.20", "Hf 0.20 -2.08 -0.79", "Hf 3.32 0.57 -1.28"]}, "Bader_charges_and_volumes_in_HSE06": "Cu +0.46 e and 10.1 Å³; C -1.88 e and 12.9 Å³", "elastic_dipole_eV": {"HSE06": [17.9, 14.6, 13.4, 2.5, -3.2, -2.5], "DD-r²SCAN": [19.5, 15.2, 15.8, 2.6, -3.8, -2.5], "r²SCAN": [18.5, 14.7, 14.6, 2.6, -3.2, -2.5]}, "relaxation_volume_Å3": {"HSE06": 12.2, "DD-r²SCAN": 14.5, "r²SCAN": 14.0}, "relaxation_volume_with_the_Fermi_level_at_the_conduction_band_Å3": {"HSE06": 12.2, "DD-r²SCAN": 13.3, "r²SCAN": 13.1}, "slopes_of_the_formation_energy": {"meV_per_%_of_biaxial_strain": {"(0 0 1)": {"HSE06": -213, "DD-r²SCAN": -208, "r²SCAN": -202}}, "meV_per_%_of_strain_under_uniaxial_stress": {"[1 0 0]": {"HSE06": -121, "DD-r²SCAN": -143, "r²SCAN": -130}}}}], "levels": [{"transition": "(0/-1)", "above_the_valence_band_eV": {"HSE06": 2.88, "DD-r²SCAN": 3.45, "r²SCAN": 2.23}, "growth_of_its_distance_from_the_valence_band_meV_per_GPa": {"HSE06": 9, "DD-r²SCAN": 18, "r²SCAN": 15}, "growth_of_its_distance_from_the_conduction_band_meV_per_GPa": {"HSE06": -9, "DD-r²SCAN": -10, "r²SCAN": -10}}], "agreement_of_the_methods": "Each of the defect's volumes and slopes has 3 methods. Of the 9 that aren't close to zero, they agree on every sign, and their range is a median 8% of the largest size. They agree on the order of the charges' volumes.", "series_in_HSE06": {"hydrostatic_pressure": {"volume_change_%": [-1.5, 0.0, 1.5], "pressure_GPa": [3.05, 0.0, -3.16], "band_gap_eV": [5.732, 5.718, 5.723], "charge_0": {"change_in_formation_energy_meV": [213, 0, -207], "mean_distance_from_Cu_to_its_1_nearest_C_Å": [1.87, 1.875, 1.88], "mean_distance_from_C_to_its_1_nearest_Cu_Å": [1.87, 1.875, 1.88]}, "charge_-1": {"change_in_formation_energy_meV": [257, 0, -224], "mean_distance_from_Cu_to_its_2_nearest_O_Å": [1.948, 1.953, 1.959], "mean_distance_from_C_to_its_1_nearest_Cu_Å": [1.921, 1.93, 1.937]}, "(0/-1)_above_the_valence_band_eV": [2.921, 2.876, 2.859]}, "biaxial_strain_on_(0 0 1)": {"strain_%": [-2.0, -1.0, 0.0, 1.0, 2.0], "stress_GPa": [-8.91, -4.41, 0.0, 4.24, 8.28], "volume_change_per_unit_strain": 1.08, "band_gap_eV": [5.882, 5.782, 5.718, 5.67, 5.63], "rise_of_the_valence_top_beyond_its_mean_slope_meV": [-37, -8, 0, -7, -28], "charge_0": {"change_in_formation_energy_meV": [340, 167, 0, -169, -346], "mean_distance_from_Cu_to_its_1_nearest_C_Å": [1.868, 1.87, 1.875, 1.883, 1.892], "mean_distance_from_C_to_its_1_nearest_Cu_Å": [1.868, 1.87, 1.875, 1.883, 1.892]}, "charge_-1": {"change_in_formation_energy_meV": [472, 223, 0, -203, -387], "mean_distance_from_Cu_to_its_2_nearest_O_Å": [1.952, 1.952, 1.953, 1.957, 1.961], "mean_distance_from_C_to_its_1_nearest_Cu_Å": [1.924, 1.926, 1.93, 1.933, 1.938]}, "(0/-1)_above_the_valence_band_eV": [3.009, 2.932, 2.876, 2.843, 2.835]}, "uniaxial_stress_along_[1 0 0]": {"strain_%": [-1.0, 0.0, 1.0], "stress_GPa": [-2.48, 0.0, 2.59], "volume_change_per_unit_strain": 0.49, "band_gap_eV": [5.737, 5.718, 5.7], "charge_0": {"change_in_formation_energy_meV": [58, 0, -55], "mean_distance_from_Cu_to_its_1_nearest_C_Å": [1.87, 1.875, 1.88], "mean_distance_from_C_to_its_1_nearest_Cu_Å": [1.87, 1.875, 1.88]}, "charge_-1": {"change_in_formation_energy_meV": [126, 0, -116], "mean_distance_from_Cu_to_its_2_nearest_O_Å": [1.951, 1.953, 1.956], "mean_distance_from_C_to_its_1_nearest_Cu_Å": [1.921, 1.93, 1.938]}, "(0/-1)_above_the_valence_band_eV": [2.945, 2.876, 2.815]}}, "run_times": ["HSE06 relaxation and search for lower states of the perfect supercell, in the DFT code (144 atoms): 42 s on one H200.", "HSE06 relaxation and search for lower states, in the DFT code, 2 runs (145 atoms): 43 to 46 s each on one H200.", "HSE06 relaxations and searches for lower states under strain of the perfect supercell, in the DFT code, 2 runs (144 atoms): 76 to 92 s each on one H200.", "HSE06 relaxations and searches for lower states under strain of the perfect supercell, in the DFT code (144 atoms): 138 s on one H100.", "HSE06 relaxations and searches for lower states under strain, in the DFT code, 2 runs (145 atoms): 288 to 306 s each on one H200.", "DD-r²SCAN relaxation and search for lower states of the perfect supercell, in the DFT code (144 atoms): 56 s on one H200.", "DD-r²SCAN relaxation and search for lower states, in the DFT code, 2 runs (145 atoms): 74 s each on one H200.", "r²SCAN relaxation and search for lower states of the perfect supercell, in the DFT code (144 atoms): 178 s on 16 vCPUs (AMD EPYC).", "r²SCAN relaxation and search for lower states, in the DFT code, 2 runs (145 atoms): 305 to 414 s each on 16 vCPUs (Intel Xeon)."]}